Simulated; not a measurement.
{"reaction": "TiBr4 + SiH2Cl2 → TiBr3Cl + SiH2BrCl", "what": "Exchange of ligands in the gas: Br on Ti changes places with Cl on the Si of SiH2Cl2.", "about": "One reaction of two uncharged molecules in the gas. The first is a precursor for atomic layer or chemical vapour deposition, a fragment of one or the product of its earlier exchanges, and the other a co-reactant, etchant, by-product or radical that it may meet. Such reactions run where doses overlap, and are only analogues of those on a surface. The reaction was listed by rule, so the same pair may react faster in another way, and its molecules may never have been made. Each is taken as a monomer, though some, such as BH3 and many of Al's, dimerise. Formulas show which atoms are joined, and no multiple bonds.", "method": {"program": "PySCF 2.15.1, in Gaussian basis sets with density fitting. Elements beyond Kr have scalar-relativistic core potentials, and lighter ones no relativity.", "search": "The learned potential OrbMol-v2 searched each molecule's shapes, conformers and spins. It sought the path from random guesses with the bonds half made, and by drawing the free molecules together, and followed each saddle down on both sides. Isomers of one complex are taken to interconvert freely.", "structures": "The lowest few forms of each molecule and the lowest path's saddles were relaxed in ωB97X-D3(BJ), in def2-TZVP with def2-SVP on C and H. So were that path's intermediates, and the reactants' complex and the deepest one where the potential binds them by over 34 kJ/mol, in one whole spin. That functional also gave the harmonic vibrations (by finite differences), the dipoles, the Mayer bond orders and the Hirshfeld charges, whose free atoms are spherical, spin-restricted Hartree–Fock ones.", "energies": "Single points on those structures in def2-TZVPD, with no counterpoise correction. ωB97M-V is the main method, and each molecule has the spin that is lowest in it. Open shells are unrestricted, and so is a singlet saddle, pair's complex or molecule with a partly filled d shell, where ωB97X-D3(BJ) finds that lower. Those states were tested for stability only in that functional, from which the others start. The d⁰ molecules of Cr, Ru and Os were tested too, unless a doubt says otherwise, but are taken as open shells only where all four functionals prefer that by 8 kJ/mol or more, since exact exchange favours it. Other singlet molecules are restricted and untested. r²SCAN has no exact exchange, and usually puts barriers too low. Spin–orbit coupling is left out, but for the levels of free O, OH and halogen atoms, which are from separate first-order PBE0 runs in our DFT code.", "CCSD(T)": "On restricted Hartree–Fock orbitals with a frozen core, in def2-TZVPP, plus MP2's change on going to def2-QZVPP. It isn't extrapolated to a complete basis. Transition metals' outer s and p shells, and the d shells of Ga to Br and In to I, are correlated in these valence bases with no counterpoise correction, which overbinds their saddles and complexes (by up to 26 kJ/mol, or 39%, in a few tests in MP2).", "thermal_terms": "Ideal gases at 1 bar, of rigid rotors with unscaled harmonic vibrations, each in one conformer. The entropy of modes under about 100 cm⁻¹ is damped by Grimme's formula. All the methods share these terms.", "rates": "Transition-state theory from the free reactants over each saddle, with Eckart's tunnelling. That is in series with their meeting, as hard spheres 5 Å across, and with the products' parting, by detailed balance with such a meeting (or for a single product, with its falling apart at kT/h). They're forward rates, in the limit of high pressure, with any complex in a steady state. An error of 10 kJ/mol changes one eightfold at 300 °C. The shared entropies' error can be tenfold too, and isn't in the spread."}, "known_errors": ["Against measurements on small molecules, ωB97M-V missed three of our five marks. Its reaction enthalpies are off by 7 kJ/mol on average (8%) in 27 cases with no transition metal, which passed, and by 20 (24%) in 14 with one, which missed. Its 16 rates of abstraction are off threefold on average, which passed. Its 12 other rates are off twentyfold, and their changes between like cases by 106%, which missed. The worst are its only two of transition metals: Ti(NMe2)4 with NH3 is ten million times too slow, for no known reason, and Fe(CO)4 with H2, which changes spin, 20,000 times too fast. Its 20 activation energies are off by 7 kJ/mol (42%), which missed. In that order CCSD(T), which lacks that Ti case, is off by 6%, 16%, elevenfold, eightfold and 21%. Four more cases have no calculated rate. Nearly all the rates are of silanes and germanes, and none is of Mo, W, Ru, Rh or Ir, nor of an exchange between centres, a silylation, an addition to an oxo or a transfer of O.", "In 47 random cases with a rate, most of them small, a separate search from other random starts gave one over ten times higher in 1 (2%), by 300,000 times, and over ten times lower in 2.", "DFT refines only the potential's lowest saddle for a stage, unless that fails. "], "molecules": {"TiBr4": {"spin": "singlet", "reacting_bonds": ["Ti–Br 2.30 Å, order 1.24"], "dipole_D": 0.0, "symmetry_number": 12}, "SiH2Cl2": {"spin": "singlet", "reacting_bonds": ["Si–Cl 2.04 Å, order 1.18"], "charges_e": ["Si +0.35"], "dipole_D": 1.23, "symmetry_number": 2}, "TiBr3Cl": {"spin": "singlet", "reacting_bonds": ["Ti–Cl 2.15 Å, order 1.23"], "dipole_D": 0.17, "symmetry_number": 3}, "SiH2BrCl": {"spin": "singlet", "reacting_bonds": ["Si–Br 2.20 Å, order 1.18"], "charges_e": ["Si +0.33"], "dipole_D": 1.2, "symmetry_number": 1}}, "reaction_enthalpy_at_298_K_kJ_mol": {"ωB97M-V": 4.6, "PW6B95-D3(BJ)": 6.6, "PBE0-D3(BJ)": 5.0, "r²SCAN-D4": 5.6, "CCSD(T)": 8.3, "range": "3.7 kJ/mol, of values near zero", "signs": "agree"}, "of_which_zero_point_kJ_mol": -0.1, "reaction_entropy_at_298_K_J_mol_K": 20.7, "ωB97M-V_reaction_free_energy_at_1_bar_kJ_mol": {"100 °C": -3.3, "200 °C": -5.7, "300 °C": -8.2, "400 °C": -10.6}, "paths": [{"whole_spin": "singlet", "tries": 192, "path": "The lowest found. A lower one may exist.", "stages": [{"saddle_between": "the reactants' complex and the products' complex, by descents in DFT", "imaginary_mode_cm-1": "133i", "enthalpy_over_the_free_reactants_at_298_K_kJ_mol": {"ωB97M-V": 104.1, "PW6B95-D3(BJ)": 92.9, "PBE0-D3(BJ)": 92.4, "r²SCAN-D4": 101.6, "CCSD(T)": 107.0, "range": "14.6 kJ/mol, 15% of their mean size", "signs": "agree"}, "of_which_zero_point_kJ_mol": 2.6, "entropy_at_298_K_J_mol_K": -164.6, "parting": ["Ti–Br 2.51 Å, order 0.75", "Si–Cl 2.29 Å, order 0.69"], "forming": ["Ti–Cl 2.46 Å, order 0.61", "Si–Br 2.53 Å, order 0.61"], "charge_on_the_first_reactants_atoms_e": 0.02, "structure_Å": "Ti 0.00 0.00 0.00; Br -1.38 0.81 -1.69; Br 1.77 1.53 -0.91; Br 0.49 -2.13 -0.67; Br -1.55 -0.06 1.72; Cl 4.79 2.13 -0.21; Si 3.59 0.63 0.58; H 3.73 -0.60 -0.20; H 4.26 0.57 1.90; Cl 1.71 0.11 1.77"}]}], "rates": {"°C": [100, 200, 300, 400], "log10_rate_constant_cm3_per_molecule_and_s": {"ωB97M-V": [-29.6, -26.4, -24.3, -22.8], "PW6B95-D3(BJ)": [-28.1, -25.2, -23.3, -21.9], "PBE0-D3(BJ)": [-28.0, -25.1, -23.2, -21.8], "r²SCAN-D4": [-29.3, -26.1, -24.0, -22.6], "CCSD(T)": [-30.0, -26.7, -24.5, -23.0], "range": [2.0, 1.6, 1.3, 1.2]}, "ωB97M-V_log10_chance_per_collision": [-20.0, -16.9, -14.8, -13.3], "ωB97M-V_limited_at_300_°C_by": "a saddle", "ωB97M-V_tunnelling_factor_at_the_highest_saddle": [1.0, 1.0, 1.0, 1.0]}, "run_times": ["search over shapes, conformers and spins, with the learned potential OrbMol-v2, 4 runs (5 atoms): 13 to 21 s each on 4 vCPUs (AMD EPYC, Intel Xeon).", "ωB97X-D3(BJ) relaxations and vibrations, and single points in four functionals, in PySCF, 2 runs (5 atoms): 336 to 581 s each on 8 vCPUs (AMD EPYC).", "ωB97X-D3(BJ) relaxations and vibrations, and single points in four functionals, in PySCF, 2 runs (5 atoms): 66 to 103 s each on 4 vCPUs (AMD EPYC).", "search for a reaction's path, with the learned potential OrbMol-v2, 2 runs (10 atoms): 98 to 452 s each on 16 vCPUs (AMD EPYC, Intel Xeon).", "ωB97X-D3(BJ) saddle search and vibrations, and single points in four functionals, in PySCF (10 atoms): 4,645 s on 16 vCPUs (Intel Xeon).", "CCSD(T) in a triple-zeta basis, and MP2 in that and a quadruple-zeta one, in PySCF (10 atoms): 6,760 s on 32 vCPUs (Intel Xeon).", "CCSD(T) in a triple-zeta basis, and MP2 in that and a quadruple-zeta one, in PySCF, 2 runs (5 atoms): 843 to 996 s each on 16 vCPUs (AMD EPYC, Intel Xeon).", "CCSD(T) in a triple-zeta basis, and MP2 in that and a quadruple-zeta one, in PySCF, 2 runs (5 atoms): 63 to 89 s each on 4 vCPUs (AMD EPYC)."]}